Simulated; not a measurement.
{"formula": "K2EuNb6F18", "space_group": "R-3", "property": "Bader charges", "method": {"name": "r²SCAN, with Bader's analysis of the density", "program": "our DFT code", "known_error": "In our tests on over 100 crystals, our DFT code's and VASP's mean charges of an element differed by 0.01 e in the median, and by about 0.3 e at most, in perchlorates, where our DFT code's match a calculation with all the electrons."}, "notes": ["Sites are numbered by element in the order of the structure's list, and are given only where an element's atoms differ by 0.05 e or more.", "A Bader charge is not an oxidation state: in a salt it's usually smaller, and in an alloy it also counts how the atoms share the space.", "Our own script averages the atoms' charges, and gives any maximum of the density on a bond between two like atoms of a non-metal or metalloid to those atoms.", "The remaining notes are on the crystal's structure and ground state.", "r²SCAN can make the volume of a compound of divalent Eu 5% too small.", "r²SCAN puts europium's filled 4f states too high, so the real gap may be much wider than r²SCAN's.", "r²SCAN can choose the wrong magnetic order, or give one to a crystal that really has none."], "caution": "The crystal's structure or ground state is in some doubt; see the notes after the results.", "values": {"mean_charges_e": {"K": 0.93, "Eu": 1.84, "Nb": 1.65, "F": -0.76}, "charges_of_unlike_sites_e": {"F1": -0.79, "F2": -0.73, "F3": -0.75}, "mean_basin_volumes_Å3": {"K": 20.2, "Eu": 18.6, "Nb": 12.4, "F": 15.1}}, "structure": {"cell": {"a": 7.884, "c": 22.586}, "sites": [["K", "6c", 0, 0, 0.2778], ["Eu", "3a", 0, 0, 0], ["Nb", "18f", 0.041, 0.2189, 0.5496], ["F", "18f", 0.0453, 0.268, 0.9389], ["F", "18f", 0.0602, 0.2398, 0.1685], ["F", "18f", 0.0429, 0.2319, 0.3914]], "relaxed_in": "r²SCAN", "starting_structure": "a guess, made by putting other elements into another crystal's structure, and relaxing or resizing it with learned potentials"}, "ground_state": {"method": "r²SCAN", "program": "our DFT code", "energy_above_hull_meV_per_atom": 3, "magnetic_order": "ferromagnetic", "kind_of_order_is_decided_in_this_method": false}, "notes_on_the_results": {"notes": ["The remaining notes are on the crystal's structure and ground state.", "The magnetic order is undecided, since the lowest states are too close to rank with confidence. The spins lie 7.9 Å or more apart and hardly couple, so they would be paramagnetic at all but the lowest temperatures."]}, "run_times": {"this_property": ["Our DFT code, r²SCAN single point with Bader charges (27 atoms, 320 k-points, spin-polarised): 27 min on 16 vCPUs (Intel Xeon)."]}}